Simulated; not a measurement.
{"film": "amorphous In–Ga–Zn oxide (In:Ga:Zn = 5:1:3)", "defect": "one Cl in place of an O", "series": "Cl atoms in place of O in amorphous In–Ga–Zn oxide (In:Ga:Zn = 5:1:3), from site to site", "method": "Plane-wave PAW DFT in our DFT code, at the one k-point (¼, ¼, ¼) and at the film's own fixed lattice. r²SCAN found the structures, with the middle of a smooth cutoff at 330 eV in the searches and then at 540 eV. HSE06, DD-PBE0 and HISS are single points at those structures, at 510 eV. DD-PBE0 has 1/ε∞ = 0.255 of exact exchange, by the film's calculated ε∞, and HISS is a double range-separated hybrid. An even number of electrons was relaxed without spin, and then tested for a lower magnetic state in r²SCAN, but not in the hybrids. \"HSE06, relaxed\" is no single point, but has each structure converged again in HSE06. At each charge DFT relaxed starting structures about the site. Where a first round of those gave a form of the wanted sort, with an even number of electrons, a learned potential proposed more. The lowest form of that sort was taken, which needn't be the lowest in the cell. Where hops were searched, it then settled, step by step, into any lower minimum that it reaches with its charge kept, either over less than 0.2 eV or, if that minimum is no hop away, by a way no higher than its lowest hop. The film wasn't annealed about it. At +1 it's the ion Cl⁻ at the chosen O's site, or within 2.5 Å of it. At −1, r²SCAN searched for a form that traps two further electrons on metals, of which one lies within 4.2 Å of that site or of the ion. Where there is none, or the level (+1/−1) lies over the conduction edge, it's a shallow donor as far as this search shows, and any such trap is at most metastable. Its starts had the ion at or beside its site, so that form and level are for an ion that has had no time to diffuse away. Parting into a neutral vacancy and a distant ion is often lower, and is estimated apart, where both were calculated. That adds the vacancy's formation energy to that of the added ion that is its cell's lowest in r²SCAN, with no interaction or barrier. Charge 0 wasn't searched, since all three traps of one electron that we tested gave it to the band in a larger cell. A hop moves the defect by over 1.5 Å, or changes which anions are bonded to each other. It keeps its charge all the way, and in r²SCAN has a barrier back of at least 0.15 eV. Ways on which the charge leaves for a band weren't aimed at, and don't count. A move of under 2.5 Å counts only if the ion both loses a metal and gains one. Changing places with an O was hardly searched. A hop may only cross the void that it's in, and leaving that can take several times as much, so the lowest doesn't show how mobile it is. Its hops were aimed at places between the film's atoms. Most leave its own site vacant, though an O may move in. Those by way of a second vacancy, which may be far lower, weren't searched. A hop's barrier is r²SCAN's highest saddle over the start, with no zero-point energy or correction for images. Where it has several, those within 0.1 eV of that one were tested too, and some lower ones, as where its prefactor is large. Its rate adds the waiting time over any of them that lengthens the wait by a quarter or more in some method. An untested one may still be the slowest. A rate is along that one way, and counts no time in any minimum but the start. A hop's end may fall further. A single hop may be undone, so these aren't the activation energies of diffusion. Climbing-image nudged elastic bands (NEBs) ran towards the likeliest neighbouring minima. A saddle was sought at each hump, and any that converged was relaxed down both sides, until saddles, or NEBs with no hump, joined the two ends, or a few rounds had run. The lowest hops found are given, with each sort of end in turn. Rates are from harmonic transition-state theory with quantum modes and no thermal expansion, times Skodje and Truhlar's tunnelling factor for a parabolic barrier. A prefactor is one saddle's rate divided by exp(−barrier/kT), so it includes the zero-point energy, which the barrier leaves out. Every method's rate has r²SCAN's prefactor, in which any other mode within 15 cm⁻¹ of zero counts as 15. The modes are the whole cell's, at the lower cutoff. Structures and charges are r²SCAN's. A way that was still unjoined after a few rounds of NEBs was dropped, unless those put it under every joined hop, in which case more were run. In, Ga and Zn count as bonded to O, F or N within 2.65, 2.35 and 2.5 Å, and to Cl within 0.35 more. Two anions are bonded within 2.1 Å, or 2.3 with Cl. A metal's count of O leaves out an added O₂. Its bond to O is broken or made if it passes that length by 0.15 Å on both sides.", "film's_making": "The film is modelled by 6 cubic, periodic and stoichiometric cells of 168 atoms, with no surface and no hydrogen of their own. A learned potential cooled each from a melt, at 10 K/ps from 1,900 to 700 K, at no pressure. 2 more of this film's cells were dropped for beginning to crystallise. r²SCAN relaxed the cells to zero pressure, though a cube keeps a shear stress of about 1 GPa, and aged them: it put a vacancy (neutral, and +2) or a proton at each O, or a hydride beside each metal atom, relaxed, undid that and relaxed again, and kept any form that was over 0.04 eV lower with no O–O or metal–metal bond. A wider search can still find lower ones. A sputtered or ALD film isn't made so, and its structure may differ.", "known_errors": "At 14 sites of seven such defects in two compositions, r²SCAN's search was repeated with about twice the starts and paths. Two, of F and Cl in an O's place, found lower starts and hadn't ended. Of the others' 14 lowest barriers, eight stayed within 0.05 eV, and six fell, by 3 to 23%, so a lower hop is often missed. Converged again in cells four times as large, in r²SCAN at the lower cutoff, 13 barriers moved by 0.06 eV (root mean square; 4% of their mean), and one of them by about 20%. Another, which moves 26 atoms, didn't converge there. At the same structures, 94 r²SCAN barriers, none of them O₂'s, differed in VASP by 0.05 eV (root mean square; 4% of their mean), and the oxide ion's by 9%. Against the RPA at the same structures, 131 barriers of F, Cl, N₂ and the oxide ion differed by 8% in r²SCAN, 4% in HSE06, 5% in DD-PBE0 and 14% in HISS (root mean squares, over their mean of 1.3 eV). These defects' prefactors weren't tested, and nor was the harmonic approximation.", "lab_check": "We know of no measured barrier or rate that is surely this defect's, so these values are unchecked.", "cell": {"atoms": "In40 Ga8 Zn24 O96", "side_Å": 12.97, "film's_density_g/cm³": 6.31}, "site": "cell 2, site 94 (In3Zn), an O that was chosen at random, apart from its cell's others", "charges": [{"charge": "+1", "start": {"it_is": "a chloride ion", "its_anions": [{"atom": "Cl", "its_metals_(and_how_many_O_each_has)": "In at 2.51 Å (5 O), In at 2.64 Å (5 O), Zn at 2.72 Å (4 O)", "Bader_charge_e": -0.64}]}, "search": "18 relaxations at neighbouring places, 19 NEBs and 13 saddles, some of which may be the same", "hops": [{"hop": "Cl moves to another place", "its_move_Å": 2.39, "its_metals": {"kept": "none", "lost": "In2Zn", "gained": "InZn"}, "from_its_site_at_the_start_and_the_end_Å": [0.8, 3.1], "an_O_ends_within_1_Å_of_where_it_was": false, "saddles_on_the_way": 3, "film's_change": {"furthest_move": "Cl by 2.39 Å", "move_over_0.5_Å": "1 Cl, 4 O and 1 Zn", "bonds_broken": "3 In–O and 1 Zn–O", "bonds_made": "3 In–O"}, "saddle": {"its_unstable_mode_moves_most": "Cl", "its_anions": [{"atom": "Cl", "its_metals_(and_how_many_O_each_has)": "In at 2.90 Å (5 O)", "Bader_charge_e": -0.72}], "atoms_within_3.5_Å_of_the_moving_Cl_xyz": "Cl 0.00 0.00 0.00; In -2.75 0.90 -0.18; O 0.10 1.49 -2.52; Zn 1.48 2.64 0.17; Zn -1.41 -2.26 1.51; O -0.51 -1.20 2.79; O -1.94 1.85 1.52; O 2.40 -1.16 1.59; In -0.78 -0.28 -3.06; In 1.31 0.01 2.91; O -2.93 -0.92 0.91; O -2.68 -0.55 -1.82; Zn -1.80 0.32 2.76; O 2.84 1.69 -0.71; O 2.70 -0.80 -1.90", "imaginary_wavenumber_cm⁻¹": 103}, "end": {"it_is": "a chloride ion", "its_anions": [{"atom": "Cl", "its_metals_(and_how_many_O_each_has)": "Zn at 2.34 Å (3 O), In at 2.58 Å (5 O)", "Bader_charge_e": -0.65}]}, "end_over_the_start_eV": {"r²SCAN": 0.91, "HSE06": 0.85, "DD-PBE0": 0.84, "HISS": 0.73, "HSE06, relaxed": 0.85}, "barrier_eV": {"r²SCAN": 1.24, "HSE06": 1.2, "DD-PBE0": 1.2, "HISS": 1.11, "HSE06, relaxed": 1.2}, "barrier's_range_across_methods": {"eV": 0.13, "percent_of_their_mean": 11}, "zero-point_change_eV": 0.04, "rates": {"100 °C": {"prefactor_THz": 2.2, "log10_of_the_rate_per_second": {"r²SCAN": -4.4, "HSE06": -3.9, "DD-PBE0": -3.8, "HISS": -2.6, "HSE06, relaxed": -3.8}, "range_in_decades": 1.7}, "250 °C": {"prefactor_THz": 2.8, "log10_of_the_rate_per_second": {"r²SCAN": 0.5, "HSE06": 0.9, "DD-PBE0": 0.9, "HISS": 1.8, "HSE06, relaxed": 0.9}, "range_in_decades": 1.2}, "400 °C": {"prefactor_THz": 3.1, "log10_of_the_rate_per_second": {"r²SCAN": 3.2, "HSE06": 3.5, "DD-PBE0": 3.5, "HISS": 4.2, "HSE06, relaxed": 3.5}, "range_in_decades": 1.0}}}], "barriers_of_the_other_hops_that_were_found,_in_r²SCAN_at_the_lower_cutoff_eV": [2.3, 3.61]}], "note_on_the_runs": "A run of rough relaxations has up to four, with the time of all and the steps of the longest.", "run_times": ["rough r²SCAN relaxations of a search, in our DFT code, 5 runs (168 atoms): 421 to 1,100 s each on 4 vCPUs (AMD EPYC, Intel Xeon).", "rough r²SCAN bands, with their saddles and descents, in our DFT code, 19 runs (168 atoms): 348 to 3,567 s each on 4 vCPUs (AMD EPYC, Intel Xeon).", "r²SCAN saddle search and single point, in our DFT code (168 atoms): 325 s on 8 vCPUs (AMD EPYC).", "single points in HSE06, DD-PBE0, HISS, with the search for lower states, in our DFT code, 2 runs (168 atoms): 864 to 1,127 s each on 16 vCPUs (AMD EPYC).", "HSE06 saddle search and single point, in our DFT code (168 atoms): 841 s on 16 vCPUs (AMD EPYC).", "r²SCAN relaxation and single point, in our DFT code (168 atoms): 256 s on 8 vCPUs (AMD EPYC 9755).", "HSE06 relaxation and single point, in our DFT code (168 atoms): 772 s on 16 vCPUs (Intel Xeon).", "the whole cell's rough r²SCAN force constants, by finite differences, in our DFT code, 2 runs (168 atoms): 198 to 201 s each on one H100."]}